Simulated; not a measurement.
{"material": "Pnma Sb₂S₃(100) on Fm-3m BaF₂(111)", "family": "junctions of semiconductors and insulators", "design": {"substrate": "BaF2", "film": "Sb2S3", "fit": 1}, "method": "One abrupt interface between two stoichiometric slabs in vacuum, at 0 K, with the film strained to the substrate. Indices are on the axes of each space group's standard setting. Each crystal was relaxed beforehand in r²SCAN+rVV10 in VASP. The learned potential PET-MAD ranked its faces and endings, and with D3 chose the arrangement, and but for magnetic metals and some other magnets set the film's thinning and inner displacements and each slab's far face, which DFT holds as they are. r²SCAN+rVV10 in our DFT code (PAW, 480 eV, dipole correction) relaxed up to 6 Å on each side of the interface, and the same atoms of each slab alone, for up to three pairs of endings. The values are those of the pair with the highest work of separation less the cost of its two cuts, which is the potential's less what the bare slabs gain in DFT. Band edges are those of the unstrained bulk crystals in HSE06, plus any spin–orbit shift from r²SCAN in VASP, lined up by the atoms' potentials in each slab's middle, and followed to the interface along any field there.", "check_against_measurements": {"summary": "The valence offsets were compared with published measurements on 103 pairs, whatever face was measured, and the conduction offsets on 40, many of them derived from measured gaps. They were 0.91 and 0.93 eV off (root mean square). Half of the valence offsets were within 0.38 eV, but 19 missed by over 1 eV, and the worst by 3.9 eV. Sorted afterwards, those with a face that is said to be made neutral by a partly filled plane, or with a warning of a field, did no better than predicting no change, and those with a gap of over 6 eV were about 1.2 eV off. The work and the dipole are unchecked. About a fifth of the library was added after this comparison: most of its magnets, ordered alloys and semimetals, every crystal of over 24 atoms, and those with Pr, Nd or a noble gas.", "properties": {"valence offset": {"bar": "missed, with a mean error in a change of 0.92 eV, against a bar of 0.35 and 1.76 for predicting no change", "least_change_taken_as_resolved": "0.95 eV"}, "conduction offset": {"bar": "missed, with a mean error in a change of 0.70 eV, against a bar of 0.35 and 1.42 for predicting no change", "least_change_taken_as_resolved": "0.95 eV"}}}, "known_limit": "Our DFT code often warns that a k-mesh, which is shifted off Γ, lacks the crystal's symmetry. For 107 bulk crystals with that warning, the HSE06 gaps were within 0.1 eV of VASP's. Its effect on the slabs is untested.", "warnings": ["Nothing tests how far the two crystals would react in time, or whether this interface could be grown. Other faces, endings or oxygen contents can give very different values."], "substrate": {"formula": "BaF2", "space_group": "Fm-3m", "lattice_lengths_A": [6.155, 6.155, 6.155], "face": "(111)", "cells_in_the_ending": 1, "outer_planes_before_relaxing": "F, Ba at 0.9 Å, F at 1.8 Å", "on_the_relaxed_bare_face": "each element's outermost atom lies at a depth of 0.0 Å for F and 0.8 Å for Ba", "hse06_gap_eV": 8.84, "r2scan_rvv10_gap_without_spin_orbit_coupling_eV": 7.31, "spin_orbit_coupling_included": true, "bare_ionisation_energy_eV": 8.96, "bare_electron_affinity_eV": 0.12}, "film": {"formula": "Sb2S3", "space_group": "Pnma", "lattice_lengths_A": [11.443, 3.839, 11.22], "face": "(100)", "cells_in_the_ending": 1, "outer_planes_before_relaxing": "S, SbS at 0.8 Å, SbS at 1.9 Å, SbS at 2.8 Å", "on_the_relaxed_bare_face": "each element's outermost atom lies at a depth of 0.0 Å for S and 0.8 Å for Sb", "note": "The lattice lengths are the unstrained crystal's, and the bare levels the strained film's.", "hse06_gap_eV": 1.78, "r2scan_rvv10_gap_without_spin_orbit_coupling_eV": 1.47, "spin_orbit_coupling_included": true, "bare_ionisation_energy_eV": 5.76, "bare_electron_affinity_eV": 3.97}, "fit": "2 cells of Sb₂S₃(100) on 5 of BaF₂(111), with [010] along [1-21], in 82.0 Å² and 170 atoms; the film is strained by −1.8% and −3.0% in the plane and +2.2% along its normal", "values": {"valence_offset_eV": 3.43, "conduction_offset_eV": -3.62, "work_of_separation_J_per_m2": 0.24, "shortest_distance_across_A": 2.59, "interface_dipole_eV": 0.23, "alignment": "straddling (type I), with the lower conduction edge in Sb₂S₃ and the higher valence edge in Sb₂S₃"}, "standard_errors": {}, "definitions": {"valence_offset_eV": "The film's valence edge less the substrate's.", "conduction_offset_eV": "The film's conduction edge less the substrate's.", "work_of_separation_J_per_m2": "The energy to part the interface into two relaxed slabs, with the film still strained.", "shortest_distance_across_A": "The shortest distance between an atom of the substrate and one of the film.", "interface_dipole_eV": "How far joining raises the film's levels against the substrate's, from where a common vacuum level puts them."}, "search": ["the learned potential PET-MAD, with D3's dispersion, relaxed 32 placings, and has a work of separation of 0.27 J/m² for this one", "BaF₂ ends, before relaxing and in one cell of its face, in F, Ba at 0.9 Å, F at 1.8 Å", "Sb₂S₃ ends, before relaxing and in one cell of its face, in S, SbS at 0.8 Å, SbS at 1.9 Å, SbS at 2.8 Å"], "other_endings": [], "bonding": "shortest distance across 2.59 Å (Sb–F, the film's atom first); contacts within 1.17 times their covalent radii and 0.7 Å of both atoms' shortest: S–Ba 2.4 per nm² at 3.32–3.41 Å", "structure": {"cell_A": [[0.0, 7.539, 0.0], [-10.881, -3.769, 0.0], [0.0, 0.0, 57.6]], "symbols": "F Ba F F Ba F F Ba F F Ba F F Ba F F Ba F F Ba F F Ba F F Ba F F Ba F F Ba F F Ba F F Ba F F Ba F F Ba F F Ba F F Ba F F Ba F F Ba F F Ba F F Ba F F Ba F F Ba F F Ba F F Ba F F Ba F F Ba F F Ba F F Ba F F Ba F S Sb S S Sb Sb S S Sb S S Sb S S Sb Sb S S Sb S S Sb S S Sb Sb S S Sb S S Sb S S Sb Sb S S Sb S S Sb S S Sb Sb S S Sb S S Sb S S Sb Sb S S Sb S S Sb S S Sb Sb S S Sb S S Sb S S Sb Sb S S Sb S", "substrate_atoms": 90, "positions_from_the_learned_potential_A": [[-8.7, -0.0, 6.77], [-6.53, 1.25, 7.59], [-8.71, 2.51, 8.5], [-6.53, 1.26, 10.24], [-8.71, 2.51, 11.15], [-8.7, -0.0, 12.05], [-8.7, 2.51, 13.83], [-8.7, -0.0, 14.71], [-6.53, 1.26, 15.6], [-8.7, -0.0, 17.38], [-6.53, 1.26, 18.27], [-8.7, 2.51, 19.16], [-6.53, 1.26, 20.93], [-8.7, 2.5, 21.84], [-8.71, -0.01, 22.77], [-8.65, 2.52, 24.48], [-8.71, -0.0, 25.43], [-6.51, 1.25, 26.23], [-4.35, -0.0, 6.77], [-2.18, 1.25, 7.59], [-4.35, 2.51, 8.5], [-2.18, 1.26, 10.24], [-4.36, 2.51, 11.15], [-4.35, -0.0, 12.05], [-4.35, 2.51, 13.83], [-4.35, -0.0, 14.71], [-2.18, 1.26, 15.6], [-4.35, -0.0, 17.38], [-2.18, 1.26, 18.27], [-4.35, 2.51, 19.16], [-2.18, 1.26, 20.93], [-4.36, 2.51, 21.82], [-4.37, 0.0, 22.74], [-4.32, 2.5, 24.49], [-4.41, -0.02, 25.37], [-2.31, 1.25, 26.45], [-6.53, 3.77, 6.77], [-4.36, 5.02, 7.59], [-6.53, -1.26, 8.5], [-4.35, 5.03, 10.24], [-6.53, -1.26, 11.15], [-6.53, 3.77, 12.05], [-6.53, -1.26, 13.83], [-6.53, 3.77, 14.71], [-4.35, 5.03, 15.6], [-6.53, 3.77, 17.38], [-4.35, 5.03, 18.27], [-6.53, -1.26, 19.16], [-4.35, 5.03, 20.93], [-6.54, -1.26, 21.83], [-6.51, 3.76, 22.75], [-6.51, -1.27, 24.49], [-6.51, 3.75, 25.4], [-4.31, 5.02, 26.34], [-10.88, 3.77, 6.77], [-8.71, -2.52, 7.59], [-0.0, 2.51, 8.5], [-8.7, -2.51, 10.24], [-0.0, 2.51, 11.15], [0.0, 0.0, 12.05], [-10.88, -1.26, 13.83], [0.0, 0.0, 14.71], [-8.7, -2.51, 15.6], [0.0, 0.0, 17.38], [-8.7, -2.51, 18.27], [-10.88, -1.26, 19.16], [-8.7, -2.51, 20.93], [-10.88, -1.26, 21.83], [-10.88, 3.76, 22.73], [-0.06, 2.48, 24.48], [-10.83, 3.77, 25.37], [-8.67, -2.52, 26.07], [-2.18, 3.77, 6.77], [-0.0, 5.02, 7.59], [-2.18, 6.28, 8.5], [-10.88, 1.26, 10.24], [-2.18, 6.28, 11.15], [-2.18, 3.77, 12.05], [-2.18, 6.28, 13.83], [-2.18, 3.77, 14.71], [-10.88, 1.26, 15.6], [-2.18, 3.77, 17.38], [0.0, 5.03, 18.27], [-2.18, 6.28, 19.16], [0.0, 5.03, 20.93], [-2.18, 6.29, 21.82], [-2.18, 3.78, 22.72], [-2.22, 6.34, 24.49], [-2.17, 3.81, 25.33], [-10.87, 1.27, 25.92], [-6.39, 1.18, 50.83], [-8.03, -0.71, 50.09], [-3.54, -0.71, 50.05], [-9.86, -2.6, 48.86], [-4.68, 1.18, 48.84], [-1.07, 6.83, 48.02], [-7.09, -0.71, 47.83], [-2.44, 1.17, 46.96], [-8.78, -2.59, 46.64], [-10.56, 3.06, 45.93], [-5.1, 1.18, 44.93], [-3.36, -0.69, 44.26], [-7.83, -0.7, 43.99], [-1.61, 1.18, 43.05], [-6.57, 1.18, 42.84], [-10.29, 3.09, 42.2], [-4.36, -0.69, 41.99], [-9.03, -2.57, 41.05], [-2.62, 1.18, 40.78], [-0.88, 6.86, 40.12], [-6.32, 1.19, 39.07], [-8.06, -0.71, 38.41], [-3.6, -0.67, 38.13], [-9.81, -2.58, 37.21], [-4.86, 1.21, 36.98], [-1.11, 6.83, 36.35], [-7.06, -0.7, 36.13], [-2.38, 1.18, 35.21], [-8.8, -2.56, 34.94], [-10.53, 3.07, 34.26], [-5.1, 1.17, 33.24], [-3.3, -0.68, 32.55], [-7.86, -0.69, 32.25], [-1.69, 1.18, 31.33], [-6.52, 1.18, 31.16], [-10.07, 3.07, 30.52], [-4.43, -0.74, 30.33], [-9.0, -2.61, 29.24], [-2.46, 1.21, 28.88], [-0.93, 6.81, 28.47], [-6.39, 4.95, 50.83], [-8.03, 3.06, 50.09], [-3.54, 3.06, 50.05], [-9.86, 1.17, 48.86], [-4.68, 4.95, 48.84], [-1.07, 3.06, 48.02], [-7.09, 3.06, 47.83], [-2.44, 4.94, 46.96], [-8.78, 1.18, 46.64], [-10.56, -0.71, 45.93], [-5.1, 4.95, 44.93], [-3.36, 3.08, 44.26], [-7.83, 3.06, 43.99], [-1.61, 4.95, 43.05], [-6.57, 4.95, 42.84], [-10.29, -0.68, 42.2], [-4.36, 3.08, 41.99], [-9.03, 1.2, 41.05], [-2.62, 4.95, 40.78], [-0.88, 3.09, 40.12], [-6.32, 4.96, 39.07], [-8.06, 3.06, 38.41], [-3.6, 3.1, 38.13], [-9.81, 1.19, 37.21], [-4.86, 4.98, 36.98], [-1.11, 3.07, 36.35], [-7.06, 3.07, 36.13], [-2.38, 4.95, 35.21], [-8.8, 1.21, 34.94], [-10.53, -0.7, 34.26], [-5.1, 4.95, 33.29], [-3.3, 3.03, 32.56], [-7.86, 3.03, 32.25], [-1.64, 4.93, 31.41], [-6.39, 4.94, 31.17], [-10.07, -0.72, 30.52], [-4.44, 3.09, 30.35], [-8.98, 1.17, 29.24], [-2.68, 4.95, 29.2], [-0.89, 3.09, 28.43]], "relaxed_positions_A": [[-8.7, -0.0, 6.77], [-6.53, 1.25, 7.59], [-8.71, 2.51, 8.5], [-6.53, 1.26, 10.24], [-8.71, 2.51, 11.15], [-8.7, 0.0, 12.05], [-8.7, 2.51, 13.83], [-8.7, 0.0, 14.71], [-6.53, 1.26, 15.6], [-8.7, 0.0, 17.38], [-6.53, 1.26, 18.27], [-8.7, 2.51, 19.16], [-6.53, 1.26, 20.93], [-8.7, 2.51, 21.84], [-8.7, -0.01, 22.76], [-8.65, 2.52, 24.47], [-8.7, 0.01, 25.43], [-6.5, 1.26, 26.22], [-4.35, -0.0, 6.77], [-2.18, 1.25, 7.59], [-4.35, 2.51, 8.5], [-2.18, 1.26, 10.24], [-4.36, 2.51, 11.15], [-4.35, 0.0, 12.05], [-4.35, 2.51, 13.83], [-4.35, 0.0, 14.71], [-2.18, 1.26, 15.6], [-4.35, 0.0, 17.38], [-2.18, 1.26, 18.27], [-4.35, 2.51, 19.16], [-2.18, 1.26, 20.93], [-4.36, 2.51, 21.82], [-4.36, 0.01, 22.73], [-4.33, 2.51, 24.48], [-4.39, -0.01, 25.37], [-2.28, 1.26, 26.34], [-6.53, 3.77, 6.77], [-4.36, 5.02, 7.59], [-6.53, -1.26, 8.5], [-4.35, 5.03, 10.24], [-6.53, -1.26, 11.15], [-6.53, 3.77, 12.05], [-6.53, -1.26, 13.83], [-6.53, 3.77, 14.71], [-4.35, 5.03, 15.6], [-6.53, 3.77, 17.38], [-4.35, 5.03, 18.27], [-6.53, -1.26, 19.16], [-4.35, 5.03, 20.93], [-6.54, -1.26, 21.84], [-6.51, 3.77, 22.75], [-6.49, -1.27, 24.47], [-6.51, 3.76, 25.41], [-4.32, 5.04, 26.33], [-10.88, 3.77, 6.77], [-8.71, -2.52, 7.59], [-0.0, 2.51, 8.5], [-8.7, -2.51, 10.24], [-0.0, 2.51, 11.15], [0.0, 0.0, 12.05], [-10.88, -1.26, 13.83], [0.0, 0.0, 14.71], [-8.7, -2.51, 15.6], [0.0, 0.0, 17.38], [-8.7, -2.51, 18.27], [-10.88, -1.26, 19.16], [-8.7, -2.51, 20.93], [-10.87, -1.25, 21.83], [-10.88, 3.77, 22.72], [-0.05, 2.5, 24.46], [-10.84, 3.79, 25.36], [-8.66, -2.51, 26.04], [-2.18, 3.77, 6.77], [-0.0, 5.02, 7.59], [-2.18, 6.28, 8.5], [-10.88, 1.26, 10.24], [-2.18, 6.28, 11.15], [-2.18, 3.77, 12.05], [-2.18, 6.28, 13.83], [-2.18, 3.77, 14.71], [-10.88, 1.26, 15.6], [-2.18, 3.77, 17.38], [0.0, 5.03, 18.27], [-2.18, 6.28, 19.16], [0.0, 5.03, 20.93], [-2.18, 6.29, 21.82], [-2.18, 3.78, 22.71], [-2.22, 6.33, 24.47], [-2.16, 3.81, 25.33], [-10.87, 1.28, 25.9], [-6.44, 1.16, 50.87], [-8.07, -0.72, 50.14], [-3.58, -0.72, 50.09], [-9.91, -2.61, 48.9], [-4.72, 1.17, 48.88], [-1.11, 6.82, 48.06], [-7.14, -0.72, 47.87], [-2.49, 1.16, 47.0], [-8.83, -2.6, 46.68], [-10.6, 3.05, 45.97], [-5.14, 1.17, 44.97], [-3.41, -0.7, 44.3], [-7.87, -0.72, 44.04], [-1.66, 1.17, 43.09], [-6.61, 1.17, 42.88], [-10.34, 3.07, 42.24], [-4.41, -0.71, 42.03], [-9.07, -2.58, 41.1], [-2.66, 1.17, 40.82], [-0.93, 6.84, 40.16], [-6.37, 1.18, 39.11], [-8.1, -0.72, 38.45], [-3.65, -0.69, 38.17], [-9.86, -2.59, 37.25], [-4.9, 1.2, 37.02], [-1.16, 6.82, 36.4], [-7.11, -0.71, 36.18], [-2.42, 1.16, 35.25], [-8.85, -2.58, 34.98], [-10.58, 3.06, 34.3], [-5.09, 1.16, 33.27], [-3.3, -0.7, 32.58], [-7.88, -0.71, 32.32], [-1.65, 1.17, 31.32], [-6.57, 1.16, 31.24], [-10.13, 3.05, 30.43], [-4.4, -0.75, 30.35], [-8.96, -2.62, 29.24], [-2.45, 1.19, 28.93], [-0.93, 6.79, 28.44], [-6.44, 4.93, 50.87], [-8.07, 3.05, 50.14], [-3.58, 3.05, 50.09], [-9.91, 1.16, 48.9], [-4.72, 4.94, 48.88], [-1.11, 3.05, 48.06], [-7.14, 3.05, 47.87], [-2.49, 4.93, 47.0], [-8.83, 1.16, 46.68], [-10.6, -0.72, 45.97], [-5.14, 4.94, 44.97], [-3.41, 3.07, 44.3], [-7.87, 3.05, 44.04], [-1.66, 4.94, 43.09], [-6.61, 4.94, 42.88], [-10.34, -0.7, 42.24], [-4.41, 3.06, 42.03], [-9.07, 1.19, 41.1], [-2.66, 4.94, 40.82], [-0.93, 3.07, 40.16], [-6.37, 4.95, 39.11], [-8.1, 3.05, 38.45], [-3.65, 3.08, 38.17], [-9.86, 1.18, 37.25], [-4.9, 4.96, 37.02], [-1.16, 3.05, 36.4], [-7.11, 3.06, 36.18], [-2.42, 4.93, 35.25], [-8.85, 1.19, 34.98], [-10.58, -0.71, 34.3], [-5.08, 4.94, 33.31], [-3.3, 3.03, 32.58], [-7.87, 3.04, 32.32], [-1.63, 4.92, 31.39], [-6.48, 4.94, 31.25], [-10.13, -0.73, 30.42], [-4.42, 3.07, 30.37], [-8.95, 1.16, 29.21], [-2.77, 4.95, 29.23], [-0.87, 3.07, 28.39]], "largest_force_eV_per_A": 0.066}, "run_times": ["structure search with the learned potential PET-MAD and D3 (170 atoms): 409 s on 16 vCPUs (AMD EPYC).", "r²SCAN+rVV10 potentials and edges of a bulk crystal in our DFT code, 2 runs (3 to 20 atoms): 6 to 10 s each on 16 vCPUs (AMD EPYC).", "HSE06 band edges of a bulk crystal in our DFT code, 2 runs (3 to 20 atoms): 6 to 18 s each on 16 vCPUs (AMD EPYC).", "r²SCAN+rVV10 relaxation of a slab in our DFT code, 3 runs (80 to 170 atoms): 46 to 390 s each on 16 vCPUs (AMD EPYC).", "r²SCAN+rVV10 single point of a slab in our DFT code, 3 runs (80 to 170 atoms): 33 to 197 s each on 16 vCPUs (AMD EPYC)."]}